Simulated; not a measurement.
{"formula": "La3AuSiSe7", "space_group": "P6_3", "property": "orbital make-up of the electronic states", "method": {"name": "r²SCAN+rVV10, with Löwdin's projections of the states", "program": "our DFT code", "known_error": "In our tests on 61 crystals, our DFT code and VASP agreed within 0.05 eV on a centre and 1 point on a share nine times in ten, but another choice of orbitals often changes a share by 10 to 60% of itself, and typically moves a centre by 0.1 eV, or by 0.3 for an early metal's d and 0.7 for a metal's p."}, "notes": ["Our DFT code projects the states on free atoms' orbitals, made orthogonal by Löwdin's method, and our own script averages over energy, so counts and shares are approximate.", "A shell's centre is the mean energy of the middle 80% of its filled states, over all its element's atoms, and its marks are the means around their 10% and 90% points. Its count includes its share of the bonds, so a formally empty shell has one too.", "Energies are from the valence-band top, and states are counted down to −12 eV, or −17 for La 5d, Si 3p and Se 4p. A shell may have gaps between its marks, so its centre is a mean and needn't be a level. Weight in a distant band can pull a mark far out, and the centre too.", "The shares of the highest filled and the lowest empty state are means over any states that are degenerate with them. Those within 0.3 eV can differ, since a flatter band nearby can outweigh that state.", "The rest of the states lies in shells that aren't named, such as most elements' outer s, or in no orbital, as between the atoms. Most metals' empty p shells aren't projected on, so their neighbours' counts and shares take in part of that weight.", "The d shell of La is wide enough to take in part of the neighbours' states, so its weight in the filled states can be too high.", "The f shell of La is empty in the free atom, so its count is mixed in from other states, and its weight in the filled states depends much on the projection.", "r²SCAN puts the empty f levels of La too low, so their share of the lowest empty states can be too high.", "These states are calculated without spin–orbit coupling, which would split Au 5d and Se 4p.", "The remaining notes are on the crystal's structure and ground state.", "The gap in r²SCAN+rVV10 is typically 20 to 30% too narrow, by our tests."], "structure": {"cell": {"a": 10.784, "c": 6.115}, "sites": [["La", "6c", 0.1262, 0.3567, 0], ["Au", "2a", 0, 0, 0.4749], ["Si", "2b", "1/3", "2/3", 0.5894], ["Se", "2b", "1/3", "2/3", 0.2213], ["Se", "6c", 0.0935, 0.2671, 0.4873], ["Se", "6c", 0.1098, 0.5851, 0.7333]], "relaxed_in": "r²SCAN+rVV10", "starting_structure": "a guess, made by putting other elements into another crystal's structure, and relaxing or resizing it with learned potentials"}, "values": {"filled_shells": {"La 5d": {"electrons_per_atom": 1.8, "centre_eV": null, "lower_mark_eV": null, "upper_mark_eV": -0.9}, "La 4f": {"electrons_per_atom": 0.2, "centre_eV": -1.29, "lower_mark_eV": -3.3, "upper_mark_eV": -0.3}, "Au 5d": {"electrons_per_atom": 9.5, "centre_eV": -3.47, "lower_mark_eV": -4.6, "upper_mark_eV": -1.1}, "Si 3p": {"electrons_per_atom": 2.3, "centre_eV": null, "lower_mark_eV": null, "upper_mark_eV": -2.7}, "Se 4p": {"electrons_per_atom": 4.6, "centre_eV": -2.31, "lower_mark_eV": -4.8, "upper_mark_eV": -0.7}}, "shares_within_0.3_eV_of_the_valence_band_top_percent": {"Se 4p": 73, "Au 5d": 12, "La 5d": 7, "La 4f": 5, "the rest": 3}, "shares_within_0.3_eV_of_the_conduction_band_bottom_percent": {"La 5d": 70, "La 4f": 13, "Se 4p": 4, "Si 3p": 3, "the rest": 10}, "shares_of_the_highest_filled_state_percent": {"Se 4p": 75, "Au 5d": 10, "La 4f": 6, "La 5d": 5, "Si 3p": 1, "the rest": 3}, "shares_of_the_lowest_empty_state_percent": {"La 5d": 75, "La 4f": 8, "Si 3p": 4, "Se 4p": 2, "the rest": 11}}, "ground_state": {"method": "r²SCAN+rVV10", "program": "our DFT code", "energy_above_hull_meV_per_atom": 0, "magnetic_order": "none"}, "notes_on_the_results": {"notes": ["Part of La 5d lies far down, among the s bands, which pull its lower mark down to −11.0 eV, and can pull its centre too, which comes out at −3.11 eV, so neither is given as a value.", "Part of Si 3p lies far down, among the s bands, which pull its lower mark down to −12.6 eV, and can pull its centre too, which comes out at −6.13 eV, so neither is given as a value."]}, "run_times": {"this_property": ["Our DFT code, r²SCAN+rVV10 single point with density of states (24 atoms, 36 k-points, 324-point k-mesh for the density of states): 88 s on 16 vCPUs (AMD EPYC)."]}}